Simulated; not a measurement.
{"formula": "La4Zr3O12", "space_group": "P-1", "property": "orbital make-up of the electronic states", "method": {"name": "r²SCAN, with Löwdin's projections of the states", "program": "our DFT code", "known_error": "In our tests on 61 crystals, our DFT code and VASP agreed within 0.05 eV on a centre and 1 point on a share nine times in ten, but another choice of orbitals often changes a share by 10 to 60% of itself, and typically moves a centre by 0.1 eV, or by 0.3 for an early metal's d and 0.7 for a metal's p."}, "notes": ["Our DFT code projects the states on free atoms' orbitals, made orthogonal by Löwdin's method, and our own script averages over energy, so counts and shares are approximate.", "A shell's centre is the mean energy of the middle 80% of its filled states, over all its element's atoms, and its marks are the means around their 10% and 90% points. Its count includes its share of the bonds, so a formally empty shell has one too.", "What a shell has below the lowest energy that is counted, as in the 2s bands of N, O and F, is left out, so its count can be short.", "Energies are from the valence-band top, and states are counted down to −12 eV. A shell may have gaps between its marks, so its centre is a mean and needn't be a level. Weight in a distant band can pull a mark far out, and the centre too.", "The shares of the highest filled and the lowest empty state are means over any states that are degenerate with them. Those within 0.3 eV can differ, since a flatter band nearby can outweigh that state.", "The rest of the states lies in shells that aren't named, such as most elements' outer s, or in no orbital, as between the atoms. Most metals' empty p shells aren't projected on, so their neighbours' counts and shares take in part of that weight.", "The d shell of La is wide enough to take in part of the neighbours' states, so its weight in the filled states can be too high.", "The f shell of La is empty in the free atom, so its count is mixed in from other states, and its weight in the filled states depends much on the projection.", "r²SCAN puts the empty f levels of La too low, so their share of the lowest empty states can be too high.", "The remaining notes are on the crystal's structure and ground state.", "The gap in r²SCAN is typically 20 to 30% too narrow, by our tests."], "caution": "The crystal's structure or ground state is in some doubt; see the notes after the results.", "structure": {"cell": {"a": 6.603, "b": 6.745, "c": 13.155, "alpha": 98.85, "beta": 98.51, "gamma": 99.38}, "sites": [["La", "2i", 0.1216, 0.1281, 0.3976], ["La", "2i", 0.1912, 0.3899, 0.682], ["La", "2i", 0.2148, 0.3927, 0.18], ["La", "2i", 0.3505, 0.7056, 0.9554], ["Zr", "2i", 0.1066, 0.1391, 0.9028], ["Zr", "2i", 0.3526, 0.6655, 0.4505], ["Zr", "2i", 0.4836, 0.9893, 0.7456], ["O", "2i", 0.0504, 0.841, 0.9585], ["O", "2i", 0.0573, 0.401, 0.846], ["O", "2i", 0.101, 0.8139, 0.4624], ["O", "2i", 0.1112, 0.4448, 0.3463], ["O", "2i", 0.1774, 0.0545, 0.7268], ["O", "2i", 0.202, 0.0204, 0.2027], ["O", "2i", 0.3104, 0.3812, 0.0177], ["O", "2i", 0.3351, 0.4184, 0.5297], ["O", "2i", 0.4103, 0.0664, 0.9011], ["O", "2i", 0.4247, 0.6902, 0.7808], ["O", "2i", 0.4393, 0.7185, 0.3053], ["O", "2i", 0.5003, 0.1353, 0.4067]], "relaxed_in": "r²SCAN", "starting_structure": "a guess, made by putting other elements into another crystal's structure, and relaxing or resizing it with learned potentials"}, "values": {"filled_shells": {"La 5d": {"electrons_per_atom": 1.1, "centre_eV": -2.25, "lower_mark_eV": -3.4, "upper_mark_eV": -0.8}, "La 4f": {"electrons_per_atom": 0.2, "centre_eV": -1.21, "lower_mark_eV": -2.7, "upper_mark_eV": -0.3}, "Zr 4d": {"electrons_per_atom": 1.7, "centre_eV": -2.67, "lower_mark_eV": -3.5, "upper_mark_eV": -1.2}, "O 2p": {"electrons_per_atom": 4.8, "centre_eV": -1.69, "lower_mark_eV": -3.2, "upper_mark_eV": -0.4}}, "shares_within_0.3_eV_of_the_valence_band_top_percent": {"O 2p": 90, "La 4f": 3, "La 5d": 2, "Zr 4d": 1, "the rest": 4}, "shares_within_0.3_eV_of_the_conduction_band_bottom_percent": {"Zr 4d": 48, "La 5d": 24, "La 4f": 9, "O 2p": 9, "the rest": 9}, "shares_of_the_highest_filled_state_percent": {"O 2p": 89, "La 4f": 3, "La 5d": 2, "Zr 4d": 1, "the rest": 6}, "shares_of_the_lowest_empty_state_percent": {"Zr 4d": 42, "La 5d": 21, "O 2p": 9, "La 4f": 8, "the rest": 20}}, "ground_state": {"method": "r²SCAN", "program": "our DFT code", "energy_above_hull_meV_per_atom": 67, "magnetic_order": "none"}, "notes_on_the_results": {"notes": ["The remaining notes are on the crystal's structure and ground state.", "Another structure of this formula, one built by analogy with a form of Y₄Zr₃O₁₂, in space group P-1 too but with its atoms arranged differently, lies 26 meV per atom below the crystal."]}, "run_times": {"this_property": ["Our DFT code, r²SCAN single point with density of states (38 atoms, 48 k-points, 405-point k-mesh for the density of states): 3.5 min on 16 vCPUs (AMD EPYC)."]}}